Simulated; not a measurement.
{"solid": "VC", "about": "A crystal that was calculated as a possible film or rival in conductors' atomic layer deposition. It may be unstable, or no solid at these temperatures. It was relaxed from a database's structure, with no shaking. No other forms were searched, so this needn't be the lowest or the usual one.", "method": "Plane-wave PAW DFT, with no Hubbard U or spin–orbit coupling. rev-vdW-DF2 made the structures, and the other functionals are single points on those. Each energy had a search for lower electronic states, and is extrapolated to no smearing. optB88-vdW is close kin to rev-vdW-DF2, so their agreement shows little, and RPBE has no dispersion, which leaves layered and molecular crystals strained or unbound. Every functional's thermal terms come from rev-vdW-DF2's harmonic phonons (by phonopy), at a fixed volume, with no electronic, magnetic or configurational entropy. Melting, sublimation and other changes of phase are ignored.", "lab_check": "This sort of solid hasn't been checked against measurements here.", "formation_in_eV_an_atom": {"from": "solid V and graphite", "static_energy": {"rev-vdW-DF2": -0.517, "r²SCAN+rVV10": -0.566, "optB88-vdW": -0.501, "RPBE": -0.41}, "agreement_on_that": "The methods agree on the sign, and range over 0.16 eV an atom, or 31% of their mean.", "enthalpy_at_298_K": {"rev-vdW-DF2": -0.543, "r²SCAN+rVV10": -0.592, "optB88-vdW": -0.527, "RPBE": -0.436}, "free_energy_at_200_°C": {"rev-vdW-DF2": -0.526, "r²SCAN+rVV10": -0.575, "optB88-vdW": -0.51, "RPBE": -0.419}, "free_energy_at_300_°C": {"rev-vdW-DF2": -0.523, "r²SCAN+rVV10": -0.572, "optB88-vdW": -0.507, "RPBE": -0.417}, "free_energy_at_400_°C": {"rev-vdW-DF2": -0.521, "r²SCAN+rVV10": -0.57, "optB88-vdW": -0.505, "RPBE": -0.414}}, "in_rev-vdW-DF2": {"space_group": "Fm-3m (225)", "volume_in_Å³_an_atom": 8.89, "shortest_distances_in_Å": {"C–C": 2.93, "C–V": 2.072, "V–V": 2.93}, "structure": {"cell": {"a_Å": 2.93, "b_Å": 2.93, "c_Å": 2.93, "alpha": 60.0, "beta": 60.0, "gamma": 60.0}, "fractional_positions": "V 0.0000 0.0000 0.0000; C 0.5000 0.5000 0.5000"}, "phonons": {"atoms_in_the_supercell": 54, "highest_in_cm⁻¹_with_no_LO–TO_splitting": 727, "zero_point_energy_in_eV_an_atom": 0.079, "entropy_at_298_K_in_J/K_a_mole_of_formula_units": 29.8}}, "run_times": ["rev-vdW-DF2 relaxation of a crystal (2 atoms): 5 s on 16 vCPUs (AMD EPYC).", "rev-vdW-DF2 single point, with a search for lower electronic states (2 atoms): 13 s on 16 vCPUs (Intel Xeon).", "r²SCAN+rVV10 single point, with a search for lower electronic states (2 atoms): 15 s on 16 vCPUs (Intel Xeon).", "optB88-vdW single point, with a search for lower electronic states (2 atoms): 8 s on 16 vCPUs (AMD EPYC).", "RPBE single point, with a search for lower electronic states (2 atoms): 8 s on 16 vCPUs (AMD EPYC).", "rev-vdW-DF2 forces for phonopy's finite displacements, in the DFT code (54 atoms): 34 s on 16 vCPUs (AMD EPYC)."]}